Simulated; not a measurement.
{"formula": "Ra2OCl2", "space_group": "Ibam", "property": "effective masses", "method": {"name": "r²SCAN+rVV10 without spin–orbit coupling or phonons, as the bare bands' conductivity masses, averaged over each edge's carriers at 300 K", "program": "The DFT code and BoltzTraP2 26.3.1"}, "notes": ["A carrier's mass is the harmonic mean over directions.", "The distance to the next band is the least at one k-point, among the states within 0.1 eV of the edge.", "Spin–orbit coupling on its heavy atoms can change the masses markedly.", "Values are capped at 50 mₑ. A heavier mass is only rough, and the interpolation's noise can make it far too light.", "Coordinates of k are in the reciprocal axes of the conventional cell.", "The remaining notes are on the crystal's structure and ground state.", "Nearly all the compounds of Ra from which the hull is built are copies of like elements' compounds, so a missing competing phase is likelier than usual.", "The gap in r²SCAN+rVV10 is typically 20 to 30% too narrow, by our tests.", "With spin–orbit coupling a gap in r²SCAN+rVV10 is usually too narrow, so it needn't be nearer the real one than the gap without."], "caution": "Some of these results are doubtful; see the notes after them.", "structure": {"cell": {"a": 7.311, "b": 12.788, "c": 6.592}, "sites": [["Ra", "8j", 0.1979, 0.1027, 0], ["O", "4a", 0, 0, 0.25], ["Cl", "8j", 0.1499, 0.3573, 0]], "relaxed_in": "r²SCAN+rVV10", "starting_structure": "a guess, made by putting other elements into another crystal's structure, with its cell estimated from like compounds, by learned potentials and a fit to DFT's volumes"}, "values": {"electron_mass_mₑ": 0.38, "electron_masses_by_direction_mₑ": {"along b": 0.36, "along c": 0.38, "along a": 0.39}, "electron_density_of_states_mass_mₑ": 0.37, "effective_density_of_conduction_states_at_300_K_per_cm3": 5.6e+18, "conduction_bottom_at": "Γ", "distance_to_the_next_conduction_band_eV": 1.06, "hole_mass_mₑ": 6.0, "hole_masses_by_direction_mₑ": {"along a": 2.4, "along c": 14, "along b": "over 50"}, "hole_density_of_states_mass_mₑ": 16, "effective_density_of_valence_states_at_300_K_per_cm3": 1.7e+21, "valence_top_at": "near k = (0.43, 0.08, 0.03)", "distance_to_the_next_valence_band_eV": 0.0}, "ground_state": {"method": "r²SCAN+rVV10", "program": "dft", "energy_above_hull_meV_per_atom": 0, "magnetic_order": "none"}, "notes_on_the_results": {"notes": ["Holes, whose edge lies at a point near k = (0.43, 0.08, 0.03): 2.40 mₑ along a, 14.5 along c and 79 along b, with a harmonic mean of 6.02. Their density-of-states mass, with all bands and valleys, is 16.4 mₑ. At the edge's own wavevector, the next band lies 0.06 eV lower. Among the states within 0.1 eV of the edge, that vertical distance falls to zero."], "on_the_method": {"known_error": "We have no test on bands as narrow as its holes', whose masses depend strongly on the functional, and whose real carriers often hop as small polarons, while in our tests the electrons' masses of 12 semiconductors were 8% off HSE06's."}}, "run_times": {"this_property": ["r²SCAN+rVV10 single point with band energies, 2 runs (10 atoms, 32 k-points): 22 s (bands at 1 k-point) and 32 s (bands at 40 k-points) on 4 vCPUs (Intel Xeon).", "r²SCAN+rVV10 single point with band energies, 5 runs (10 atoms, 32 k-points): from 18 s (bands at 104 k-points) to 32 s (bands at 253 k-points) on 16 vCPUs (Intel Xeon), summing to 2.1 min.", "BoltzTraP2, band interpolation and Boltzmann transport (10 atoms, 7 bands, 609 irreducible k-points): 14 s on 4 vCPUs (AMD EPYC).", "Together these used 39 vCPU-minutes."]}}